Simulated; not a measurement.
{"formula": "La3Au2In9", "space_group": "Immm", "property": "Bader charges", "method": {"name": "r²SCAN, with Bader's analysis of the density", "program": "our DFT code", "known_error": "In our tests on over 100 crystals, our DFT code's and VASP's mean charges of an element differed by 0.01 e in the median, and by about 0.3 e at most, in perchlorates, where our DFT code's match a calculation with all the electrons."}, "notes": ["Sites are numbered by element in the order of the structure's list, and are given only where an element's atoms differ by 0.05 e or more.", "A Bader charge is not an oxidation state: in a salt it's usually smaller, and in an alloy it also counts how the atoms share the space.", "Our own script averages the atoms' charges, and gives any maximum of the density on a bond between two like atoms of a non-metal or metalloid to those atoms.", "Electrons between the atoms, as in an electride, count as an atom's unless the density has a maximum there.", "The values leave out spin–orbit coupling."], "values": {"mean_charges_e": {"La": 1.4, "Au": -1.09, "In": -0.22}, "charges_of_unlike_sites_e": {"La1": 1.33, "La2": 1.43, "In1": -0.19, "In2": -0.07, "In3": -0.38}, "mean_basin_volumes_Å3": {"La": 25.0, "Au": 26.4, "In": 25.6}}, "structure": {"cell": {"a": 4.701, "b": 11.326, "c": 13.471}, "sites": [["La", "2a", 0, 0, 0], ["La", "4i", 0, 0, 0.3225], ["Au", "4h", 0, 0.2032, 0.5], ["In", "2d", 0.5, 0, 0.5], ["In", "8l", 0, 0.2774, 0.1322], ["In", "8l", 0, 0.3738, 0.3405]], "relaxed_in": "r²SCAN", "starting_structure": "a guess, made by putting other elements into a known structure and scaling its cell"}, "ground_state": {"method": "r²SCAN", "program": "our DFT code", "energy_above_hull_meV_per_atom": 35, "magnetic_order": "none"}, "run_times": {"this_property": ["Our DFT code, r²SCAN single point with Bader charges (14 atoms, 288 k-points): 15 s on 16 vCPUs (AMD EPYC)."]}}